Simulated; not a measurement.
{"series": "Core-level shifts of the host's atoms around a guest on a site of Ga next to Ge on a site of Ga in β-Ga₂O₃", "what_changes": "the guest and the charge, and with them at times the shape or the kind of site", "about": "These values are gathered from the members' own records, and the series may have further members that aren't given here. A pair of members is compared in the methods that have both. The methods disagree on it if two put it in opposite orders, each by more than any stated margin, and it's otherwise too close to tell if one is within that margin. Signs are counted likewise. A percentage is null where the mean size is within the margin. Agreement between methods doesn't show that they're right.", "quantities": [{"quantity": "the O 1s shift of any O that is bonded to H, or else of the defect's own O, or else of the one whose bonds it changes most, or if our count of bonds finds none, of the one within 5.5 Å that has the largest initial-state shift, against its own site in the perfect crystal (or, if it's on none, the mean of the sites), in eV", "methods_and_checks": ["Each is a ΔSCF shift in VASP, with a whole core hole, on r²SCAN's structure in a cell of 170 sites, and is positive for a higher binding energy. A small v is a vacancy. This method missed its lab check: r²SCAN's shifts of hosts' atoms were a mean 56% off those measured for the same bonds at surfaces, at interfaces and in films, mostly too large at charged defects and too small at neutral ones, and its shifts of guests were 89% off. That of Si–H in silicon had the wrong sign, and no metal's line was checked."], "members": [{"member": "Al_Ga–Ge_Ga(+1)", "note": "The O is on or near a site of its own, 1.8 Å from the nearest part of the defect, and has 1 Ge at 1.77 Å, 1 Al at 1.96 Å and 1 Ga at 2.03 Å. The site of Ga that holds Al is of kind 2 of 2, which has 6 O at 1.94 to 2.07 Å in the perfect crystal. The site of Ga that holds Ge is of kind 1 of 2, which has 4 O at 1.84 to 1.87 Å in the perfect crystal.", "r²SCAN": 1.08, "HSE06": 1.1, "PBEsol": 1.01}, {"member": "Be_Ga–Ge_Ga(0)", "note": "The O is on or near a site of its own, 1.7 Å from the nearest part of the defect, and has 1 Be at 1.73 Å, 1 Ge at 1.76 Å and 1 Ga at 2.00 Å. The site of Ga that holds Be is of kind 1 of 2, which has 4 O at 1.84 to 1.87 Å in the perfect crystal. The site of Ga that holds Ge is of kind 1 of 2, which has 4 O at 1.84 to 1.87 Å in the perfect crystal. Another O's initial-state shift in r²SCAN is the other way, -0.71 eV against this one's +0.20.", "r²SCAN": 0.26, "HSE06": 0.26, "PBEsol": 0.24}, {"member": "Ca_Ga–Ge_Ga(0)", "note": "The O is on or near a site of its own, 1.7 Å from the nearest part of the defect, and has 1 Ge at 1.73 Å, 1 Ga at 1.84 Å and 1 Ca at 2.21 Å. The site of Ga that holds Ca is of kind 2 of 2, which has 6 O at 1.94 to 2.07 Å in the perfect crystal. The site of Ga that holds Ge is of kind 1 of 2, which has 4 O at 1.84 to 1.87 Å in the perfect crystal. Another O's initial-state shift in r²SCAN is the other way, -0.83 eV against this one's +0.11.", "r²SCAN": 0.3, "HSE06": 0.31, "PBEsol": 0.26}], "agreement": {"margin": 0.1, "all methods": {"on_each_member's_sign": {"agree": 3, "disagree": 0}, "on_each_pair's_order": {"agree": 2, "disagree": 0, "too_close_to_tell": 1}}, "HSE06 against r²SCAN": {"on_each_member's_sign": {"agree": 3, "disagree": 0}, "on_each_pair's_order": {"agree": 2, "disagree": 0, "too_close_to_tell": 1}, "mean_difference": 0.01, "mean_absolute_difference_as_percent_of_the_mean_size": 1.8, "mean_absolute_difference_in_changes_between_members_as_percent_of_their_mean_size": 2.4}, "PBEsol against r²SCAN": {"on_each_member's_sign": {"agree": 3, "disagree": 0}, "on_each_pair's_order": {"agree": 2, "disagree": 0, "too_close_to_tell": 1}, "mean_difference": -0.0433, "mean_absolute_difference_as_percent_of_the_mean_size": 7.9, "mean_absolute_difference_in_changes_between_members_as_percent_of_their_mean_size": 6.1}}}]}